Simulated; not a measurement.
{"material": "Pnnm PtO₂(110) on F-43m CuCl(110)", "family": "junctions of semiconductors and insulators", "design": {"substrate": "CuCl", "film": "PtO2", "fit": 1}, "method": "One abrupt interface between two stoichiometric slabs in vacuum, at 0 K, with the film strained to the substrate. Indices are on the axes of each space group's standard setting. Each crystal was relaxed beforehand in r²SCAN+rVV10 in VASP. The learned potential PET-MAD ranked its faces and endings, and with D3 chose the arrangement, and but for magnetic metals and some other magnets set the film's thinning and inner displacements and each slab's far face, which DFT holds as they are. r²SCAN+rVV10 in our DFT code (PAW, 480 eV, dipole correction) relaxed up to 6 Å on each side of the interface, and the same atoms of each slab alone, for up to three pairs of endings. The values are those of the pair with the highest work of separation less the cost of its two cuts, which is the potential's less what the bare slabs gain in DFT. Band edges are those of the unstrained bulk crystals in HSE06, plus any spin–orbit shift from r²SCAN in VASP, lined up by the atoms' potentials in each slab's middle, and followed to the interface along any field there.", "check_against_measurements": {"summary": "The valence offsets were compared with published measurements on 103 pairs, whatever face was measured, and the conduction offsets on 40, many of them derived from measured gaps. They were 0.91 and 0.93 eV off (root mean square). Half of the valence offsets were within 0.38 eV, but 19 missed by over 1 eV, and the worst by 3.9 eV. Sorted afterwards, those with a face that is said to be made neutral by a partly filled plane, or with a warning of a field, did no better than predicting no change, and those with a gap of over 6 eV were about 1.2 eV off. The work and the dipole are unchecked. About a fifth of the library was added after this comparison: most of its magnets, ordered alloys and semimetals, every crystal of over 24 atoms, and those with Pr, Nd or a noble gas.", "properties": {"valence offset": {"bar": "missed, with a mean error in a change of 0.92 eV, against a bar of 0.35 and 1.76 for predicting no change", "least_change_taken_as_resolved": "0.95 eV"}, "conduction offset": {"bar": "missed, with a mean error in a change of 0.70 eV, against a bar of 0.35 and 1.42 for predicting no change", "least_change_taken_as_resolved": "0.95 eV"}}}, "known_limit": "Our DFT code often warns that a k-mesh, which is shifted off Γ, lacks the crystal's symmetry. For 107 bulk crystals with that warning, the HSE06 gaps were within 0.1 eV of VASP's. Its effect on the slabs is untested.", "warnings": ["Nothing tests how far the two crystals would react in time, or whether this interface could be grown. Other faces, endings or oxygen contents can give very different values."], "caution": "Some of these results are doubtful; see the notes after them.", "substrate": {"formula": "CuCl", "space_group": "F-43m", "lattice_lengths_A": [5.329, 5.329, 5.329], "face": "(110)", "cells_in_the_ending": 1, "outer_planes_before_relaxing": "CuCl, CuCl at 1.9 Å", "on_the_relaxed_bare_face": "each element's outermost atom lies at a depth of 0.0 Å for Cl and 1.1 Å for Cu", "hse06_gap_eV": 2.36, "r2scan_rvv10_gap_without_spin_orbit_coupling_eV": 0.94, "spin_orbit_coupling_included": true, "bare_ionisation_energy_eV": 5.84, "bare_electron_affinity_eV": 3.47}, "film": {"formula": "PtO2", "space_group": "Pnnm", "lattice_lengths_A": [4.501, 4.525, 3.154], "face": "(110)", "cells_in_the_ending": 1, "outer_planes_before_relaxing": "O, O at 0.9 Å, Pt₂ at 1.2 Å, O at 1.5 Å", "on_the_relaxed_bare_face": "each element's outermost atom lies at a depth of 0.0 Å for O and 1.2 Å for Pt", "note": "The lattice lengths are the unstrained crystal's, and the bare levels the strained film's.", "hse06_gap_eV": 2.11, "r2scan_rvv10_gap_without_spin_orbit_coupling_eV": 0.87, "spin_orbit_coupling_included": true, "bare_ionisation_energy_eV": 8.5, "bare_electron_affinity_eV": 6.38}, "fit": "3 cells of PtO₂(110) on 3 of CuCl(110), with [1-10] along [1-1-2], in 60.2 Å² and 198 atoms; the film is strained by +2.3% and −2.5% in the plane and +0.7% along its normal", "values": {"valence_offset_eV": -0.31, "conduction_offset_eV": -0.56, "work_of_separation_J_per_m2": 1.17, "shortest_distance_across_A": 1.86, "interface_dipole_eV": 2.35, "alignment": "staggered (type II), with the lower conduction edge in PtO₂ and the higher valence edge in CuCl"}, "standard_errors": {}, "definitions": {"valence_offset_eV": "The film's valence edge less the substrate's.", "conduction_offset_eV": "The film's conduction edge less the substrate's.", "work_of_separation_J_per_m2": "The energy to part the interface into two relaxed slabs, with the film still strained.", "shortest_distance_across_A": "The shortest distance between an atom of the substrate and one of the film.", "interface_dipole_eV": "How far joining raises the film's levels against the substrate's, from where a common vacuum level puts them."}, "search": ["the learned potential PET-MAD, with D3's dispersion, relaxed 32 placings, and has a work of separation of 1.12 J/m² for this one", "CuCl ends, before relaxing and in one cell of its face, in CuCl, CuCl at 1.9 Å", "PtO₂ ends, before relaxing and in one cell of its face, in O, O at 0.9 Å, Pt₂ at 1.2 Å, O at 1.5 Å"], "other_endings": [], "bonding": "shortest distance across 1.86 Å (O–Cu, the film's atom first); contacts within 1.17 times their covalent radii and 0.7 Å of both atoms' shortest: O–Cu 6.6 per nm² at 1.86–2.27 Å, Pt–Cl 1.7 per nm² at 2.35 Å, Pt–Cu 1.7 per nm² at 2.54 Å", "structure": {"cell_A": [[3.768, 5.329, 0.0], [-7.537, 5.329, 0.0], [0.0, 0.0, 57.6]], "symbols": "Cu Cl Cu Cl Cu Cl Cu Cl Cu Cl Cu Cl Cu Cl Cu Cl Cu Cl Cu Cl Cu Cl Cu Cl Cu Cl Cu Cl Cu Cl Cu Cl Cu Cl Cu Cl Cu Cl Cu Cl Cu Cl Cu Cl Cu Cl Cu Cl Cu Cl Cu Cl Cu Cl Cu Cl Cu Cl Cu Cl Cu Cl Cu Cl Cu Cl Cu Cl Cu Cl Cu Cl O O Pt Pt O O O O Pt Pt O O O O Pt Pt O O O O Pt Pt O O O O Pt Pt O O O O Pt Pt O O O O Pt Pt O O O O Pt Pt O O O O Pt Pt O O O O Pt Pt O O O O Pt Pt O O O O Pt Pt O O O O Pt Pt O O O O Pt Pt O O O O Pt Pt O O O O Pt Pt O O O O Pt Pt O O O O Pt Pt O O O O Pt Pt O O O O Pt Pt O O O O Pt Pt O O", "substrate_atoms": 72, "positions_from_the_learned_potential_A": [[-1.87, 8.2, 7.58], [-3.76, 8.95, 6.51], [-3.75, 4.48, 8.55], [-1.88, 6.17, 8.65], [-1.89, 7.87, 10.12], [-3.77, 9.11, 10.69], [-3.77, 5.33, 12.38], [-1.88, 6.66, 12.38], [-1.88, 7.99, 14.26], [-3.77, 9.33, 14.26], [-3.77, 5.33, 16.14], [-1.88, 6.66, 16.14], [-1.88, 7.99, 18.03], [-3.77, 9.33, 18.03], [-3.77, 5.33, 19.91], [-1.88, 6.66, 19.91], [-1.88, 7.99, 21.8], [-3.77, 9.33, 21.8], [-3.76, 5.45, 23.7], [-1.75, 6.51, 23.57], [-1.55, 7.81, 25.47], [-3.61, 8.97, 25.47], [-3.39, 5.54, 28.37], [-1.71, 6.35, 27.24], [1.9, 2.87, 7.58], [0.01, 3.62, 6.51], [-3.75, 9.81, 8.55], [-5.65, 6.17, 8.65], [-5.66, 7.87, 10.12], [-0.0, 3.78, 10.69], [0.0, 0.0, 12.38], [-5.65, 6.66, 12.38], [1.88, 2.66, 14.26], [-0.0, 4.0, 14.26], [-0.0, 0.0, 16.14], [-5.65, 6.66, 16.14], [1.88, 2.66, 18.03], [0.0, 4.0, 18.03], [0.0, 0.0, 19.91], [-5.65, 6.66, 19.91], [1.88, 2.66, 21.8], [-0.0, 4.0, 21.8], [3.31, 5.08, 23.92], [-5.78, 6.51, 23.59], [1.84, 3.13, 24.86], [-0.2, 3.7, 25.58], [0.19, 1.77, 27.77], [2.02, 2.92, 28.2], [-1.87, 2.87, 7.58], [-3.76, 3.62, 6.51], [0.02, 4.48, 8.55], [1.89, 6.17, 8.65], [-1.89, 2.54, 10.12], [-3.77, 3.78, 10.69], [-0.0, 5.33, 12.38], [-1.88, 1.33, 12.38], [-1.88, 2.66, 14.26], [-3.77, 4.0, 14.26], [-0.0, 5.33, 16.14], [-1.88, 1.33, 16.14], [-1.88, 2.66, 18.03], [-3.77, 4.0, 18.03], [-0.0, 5.33, 19.91], [-1.88, 1.33, 19.91], [-1.88, 2.66, 21.8], [-3.77, 4.0, 21.8], [0.34, 5.08, 23.94], [-1.94, 1.38, 23.61], [-2.52, 2.6, 25.97], [-3.9, 4.23, 25.69], [0.28, 6.64, 28.31], [2.12, 6.15, 26.87], [-2.2, 2.48, 51.09], [-2.23, 5.09, 50.17], [-0.25, 5.23, 49.85], [-3.38, 3.46, 49.86], [-0.77, 7.15, 49.8], [-2.01, 2.74, 48.58], [-0.5, 4.86, 47.88], [-0.42, 7.64, 46.96], [-2.2, 2.46, 46.64], [-1.57, 6.01, 46.64], [-2.73, 4.37, 46.32], [-0.13, 5.38, 45.4], [-2.4, 2.16, 44.66], [-2.31, 4.97, 43.75], [-0.32, 5.11, 43.42], [-3.46, 3.33, 43.42], [-0.85, 7.03, 43.1], [-2.01, 2.73, 42.19], [-0.51, 4.84, 41.45], [-0.41, 7.65, 40.54], [-2.2, 2.46, 40.21], [-1.57, 6.01, 40.21], [-2.72, 4.38, 39.89], [-0.11, 5.41, 38.97], [-2.39, 2.19, 38.23], [-2.29, 5.0, 37.32], [-0.3, 5.14, 37.0], [-3.44, 3.36, 37.0], [-0.83, 7.05, 36.67], [-1.99, 2.76, 35.76], [-0.49, 4.87, 35.02], [-0.41, 7.66, 34.1], [-2.19, 2.47, 33.79], [-1.56, 6.02, 33.79], [-2.71, 4.39, 33.49], [-0.13, 5.38, 32.57], [-2.42, 2.16, 31.84], [-2.33, 4.89, 30.83], [-0.35, 5.03, 30.52], [-3.49, 3.3, 30.59], [-0.87, 6.98, 30.17], [-2.21, 2.48, 29.29], [-4.71, 4.25, 51.09], [-4.75, 6.87, 50.17], [-2.76, 7.01, 49.85], [-5.9, 5.24, 49.86], [-3.29, 8.93, 49.8], [-4.52, 4.52, 48.58], [-3.01, 6.64, 47.88], [-2.93, 9.42, 46.96], [-4.72, 4.23, 46.64], [-4.08, 7.79, 46.64], [-5.24, 6.15, 46.32], [-2.64, 7.16, 45.4], [-4.92, 3.94, 44.66], [-4.82, 6.75, 43.75], [-2.83, 6.89, 43.42], [-5.97, 5.11, 43.42], [-3.36, 8.8, 43.1], [-4.52, 4.51, 42.19], [-3.02, 6.62, 41.45], [-2.93, 9.43, 40.54], [-4.71, 4.24, 40.21], [-4.08, 7.79, 40.21], [-5.23, 6.15, 39.89], [-2.62, 7.19, 38.97], [-4.9, 3.97, 38.23], [-4.8, 6.78, 37.32], [-2.81, 6.92, 37.0], [-5.95, 5.14, 37.0], [-3.34, 8.83, 36.67], [-4.5, 4.54, 35.76], [-3.0, 6.64, 35.02], [-2.92, 9.43, 34.1], [-4.7, 4.25, 33.79], [-4.07, 7.8, 33.78], [-5.23, 6.16, 33.49], [-2.62, 7.19, 32.56], [-4.9, 3.97, 31.83], [-4.85, 6.68, 30.87], [-2.87, 6.8, 30.53], [-6.0, 5.06, 30.55], [-3.37, 8.72, 30.18], [-4.57, 4.4, 29.27], [0.32, 0.7, 51.09], [0.28, 3.31, 50.17], [2.26, 3.45, 49.85], [-0.87, 1.68, 49.86], [1.74, 5.38, 49.8], [0.5, 0.96, 48.58], [2.01, 3.09, 47.88], [2.09, 5.86, 46.96], [0.31, 0.68, 46.64], [0.94, 4.23, 46.64], [-0.22, 2.6, 46.32], [2.38, 3.61, 45.4], [0.11, 0.39, 44.66], [0.2, 3.2, 43.75], [2.19, 3.34, 43.42], [-0.95, 1.56, 43.42], [1.66, 5.25, 43.1], [0.51, 0.96, 42.19], [2.0, 3.06, 41.45], [2.1, 5.87, 40.54], [0.32, 0.68, 40.21], [0.94, 4.24, 40.21], [-0.21, 2.6, 39.89], [2.4, 3.64, 38.97], [0.13, 0.41, 38.23], [0.22, 3.22, 37.32], [2.21, 3.36, 37.0], [-0.93, 1.59, 37.0], [1.68, 5.28, 36.67], [0.53, 0.98, 35.76], [2.02, 3.09, 35.02], [2.1, 5.87, 34.09], [0.32, 0.69, 33.78], [0.94, 4.24, 33.78], [-0.21, 2.61, 33.47], [2.37, 3.59, 32.51], [0.11, 0.36, 31.82], [0.16, 3.11, 30.76], [2.16, 3.25, 30.53], [-1.01, 1.47, 30.58], [1.62, 5.18, 30.17], [0.26, 0.63, 29.31]], "relaxed_positions_A": [[-1.87, 8.2, 7.58], [-3.76, 8.95, 6.51], [-3.75, 4.48, 8.55], [-1.88, 6.17, 8.65], [-1.89, 7.87, 10.12], [-3.77, 9.11, 10.69], [-3.77, 5.33, 12.38], [-1.88, 6.66, 12.38], [-1.88, 7.99, 14.26], [-3.77, 9.33, 14.26], [-3.77, 5.33, 16.14], [-1.88, 6.66, 16.14], [-1.88, 7.99, 18.03], [-3.77, 9.33, 18.03], [-3.77, 5.33, 19.91], [-1.88, 6.66, 19.91], [-1.88, 7.99, 21.8], [-3.77, 9.33, 21.8], [-3.76, 5.42, 23.72], [-1.74, 6.5, 23.57], [-1.54, 7.8, 25.45], [-3.61, 8.94, 25.45], [-3.38, 5.57, 28.4], [-1.7, 6.38, 27.29], [1.9, 2.87, 7.58], [0.01, 3.62, 6.51], [-3.75, 9.81, 8.55], [-5.65, 6.17, 8.65], [-5.66, 7.87, 10.12], [-0.0, 3.78, 10.69], [0.0, 0.0, 12.38], [-5.65, 6.66, 12.38], [1.88, 2.66, 14.26], [0.0, 4.0, 14.26], [0.0, 0.0, 16.14], [-5.65, 6.66, 16.14], [1.88, 2.66, 18.03], [0.0, 4.0, 18.03], [0.0, 0.0, 19.91], [-5.65, 6.66, 19.91], [1.88, 2.66, 21.8], [0.0, 4.0, 21.8], [3.28, 5.06, 23.91], [-5.78, 6.5, 23.59], [1.82, 3.12, 24.89], [-0.2, 3.74, 25.61], [0.28, 1.81, 27.74], [2.09, 2.96, 28.19], [-1.87, 2.87, 7.58], [-3.76, 3.62, 6.51], [0.02, 4.48, 8.55], [1.89, 6.17, 8.65], [-1.89, 2.54, 10.12], [-3.77, 3.78, 10.69], [0.0, 5.33, 12.38], [-1.88, 1.33, 12.38], [-1.88, 2.66, 14.26], [-3.77, 4.0, 14.26], [0.0, 5.33, 16.14], [-1.88, 1.33, 16.14], [-1.88, 2.66, 18.03], [-3.77, 4.0, 18.03], [0.0, 5.33, 19.91], [-1.88, 1.33, 19.91], [-1.88, 2.66, 21.8], [-3.77, 4.0, 21.8], [0.37, 5.06, 23.92], [-1.94, 1.41, 23.63], [-2.53, 2.58, 25.99], [-3.9, 4.25, 25.75], [0.33, 6.69, 28.24], [2.22, 6.16, 26.86], [-2.23, 2.44, 51.07], [-2.27, 5.05, 50.16], [-0.29, 5.19, 49.84], [-3.42, 3.42, 49.85], [-0.81, 7.12, 49.79], [-2.04, 2.7, 48.57], [-0.53, 4.83, 47.87], [-0.46, 7.6, 46.95], [-2.24, 2.42, 46.62], [-1.61, 5.97, 46.63], [-2.76, 4.34, 46.31], [-0.17, 5.35, 45.39], [-2.44, 2.12, 44.65], [-2.34, 4.94, 43.74], [-0.36, 5.07, 43.41], [-3.5, 3.3, 43.41], [-0.88, 6.99, 43.09], [-2.04, 2.7, 42.17], [-0.54, 4.8, 41.44], [-0.45, 7.61, 40.53], [-2.23, 2.42, 40.2], [-1.6, 5.98, 40.2], [-2.76, 4.34, 39.87], [-0.15, 5.37, 38.96], [-2.42, 2.15, 38.22], [-2.32, 4.96, 37.31], [-0.34, 5.1, 36.98], [-3.48, 3.33, 36.98], [-0.86, 7.02, 36.66], [-2.02, 2.72, 35.75], [-0.53, 4.83, 35.01], [-0.43, 7.63, 34.09], [-2.22, 2.44, 33.77], [-1.59, 5.99, 33.78], [-2.74, 4.36, 33.47], [-0.16, 5.35, 32.58], [-2.43, 2.14, 31.81], [-2.3, 4.92, 30.85], [-0.33, 5.06, 30.49], [-3.47, 3.32, 30.58], [-0.87, 7.0, 30.15], [-2.2, 2.49, 29.27], [-4.74, 4.21, 51.07], [-4.78, 6.83, 50.16], [-2.8, 6.97, 49.84], [-5.93, 5.2, 49.85], [-3.32, 8.89, 49.79], [-4.55, 4.48, 48.57], [-3.05, 6.6, 47.87], [-2.97, 9.38, 46.95], [-4.75, 4.2, 46.62], [-4.12, 7.75, 46.63], [-5.28, 6.11, 46.31], [-2.68, 7.12, 45.39], [-4.95, 3.9, 44.65], [-4.85, 6.71, 43.74], [-2.87, 6.85, 43.41], [-6.01, 5.07, 43.41], [-3.39, 8.77, 43.09], [-4.55, 4.47, 42.17], [-3.06, 6.58, 41.44], [-2.96, 9.39, 40.53], [-4.74, 4.2, 40.2], [-4.11, 7.75, 40.2], [-5.27, 6.12, 39.87], [-2.66, 7.15, 38.96], [-4.93, 3.93, 38.22], [-4.84, 6.74, 37.31], [-2.85, 6.88, 36.98], [-5.99, 5.1, 36.98], [-3.37, 8.79, 36.66], [-4.53, 4.5, 35.75], [-3.04, 6.61, 35.01], [-2.94, 9.41, 34.09], [-4.73, 4.22, 33.78], [-4.1, 7.77, 33.77], [-5.26, 6.13, 33.47], [-2.63, 7.18, 32.57], [-4.9, 3.96, 31.81], [-4.84, 6.7, 30.88], [-2.85, 6.82, 30.55], [-5.99, 5.08, 30.55], [-3.36, 8.74, 30.18], [-4.56, 4.42, 29.26], [0.28, 0.66, 51.07], [0.24, 3.28, 50.16], [2.23, 3.42, 49.84], [-0.91, 1.65, 49.85], [1.71, 5.34, 49.79], [0.47, 0.93, 48.57], [1.98, 3.05, 47.87], [2.06, 5.83, 46.95], [0.28, 0.64, 46.62], [0.91, 4.2, 46.63], [-0.25, 2.56, 46.31], [2.35, 3.57, 45.39], [0.07, 0.35, 44.65], [0.17, 3.16, 43.74], [2.16, 3.3, 43.41], [-0.98, 1.52, 43.41], [1.63, 5.21, 43.09], [0.47, 0.92, 42.17], [1.97, 3.03, 41.44], [2.06, 5.84, 40.53], [0.28, 0.65, 40.2], [0.91, 4.2, 40.2], [-0.24, 2.56, 39.87], [2.37, 3.6, 38.96], [0.09, 0.38, 38.22], [0.19, 3.19, 37.31], [2.18, 3.33, 36.98], [-0.96, 1.55, 36.98], [1.65, 5.24, 36.66], [0.49, 0.95, 35.75], [1.99, 3.05, 35.01], [2.08, 5.85, 34.08], [0.29, 0.66, 33.77], [0.92, 4.21, 33.77], [-0.24, 2.58, 33.45], [2.36, 3.58, 32.51], [0.1, 0.36, 31.8], [0.18, 3.14, 30.8], [2.17, 3.27, 30.52], [-0.99, 1.49, 30.56], [1.64, 5.2, 30.16], [0.3, 0.66, 29.29]], "largest_force_eV_per_A": 0.015}, "notes_on_the_results": {"warnings": ["Alone, the slab of PtO₂ has states deep in its gap, as a face that isn't fully reconstructed does. Its bare levels, the dipole and the work may therefore be far from a real surface's, and so may the line-up where the crystals hardly bond.", "The joined cell has rearranged, moving an atom of Cu in CuCl by 1.9 Å, and another search could end elsewhere.", "The crystals have begun to react or mix, and the values include that. These atoms have lost at least half of their shortest bonds to their own crystal, and are bonded to the other: 1 Cu of CuCl (from Cl to O) and 1 Cl of CuCl (from Cu to Pt)."]}, "run_times": ["structure search with the learned potential PET-MAD and D3 (198 atoms): 658 s on 16 vCPUs (AMD EPYC).", "r²SCAN+rVV10 potentials and edges of a bulk crystal in our DFT code, 2 runs (2 to 6 atoms): 4 to 5 s each on 16 vCPUs (AMD EPYC).", "HSE06 band edges of a bulk crystal in our DFT code, 2 runs (2 to 6 atoms): 5 to 6 s each on 16 vCPUs (AMD EPYC).", "r²SCAN+rVV10 relaxation of a slab in our DFT code, 3 runs (72 to 198 atoms): 65 to 1,450 s each on 16 vCPUs (Intel Xeon).", "r²SCAN+rVV10 single point of a slab in our DFT code, 3 runs (72 to 198 atoms): 36 to 412 s each on 16 vCPUs (AMD EPYC, Intel Xeon)."]}